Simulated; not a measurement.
{"series": "Al at the Σ3 (111)[1-10] symmetric tilt boundary of bcc metals", "what_changes": "the host", "about": "These values are gathered from the members' own records, and the series may have further members that aren't given here. A pair of members is compared in the methods that have both. The methods disagree on it if two put it in opposite orders, each by more than any stated margin, and it's otherwise too close to tell if one is within that margin. Signs are counted likewise. A percentage is null where the mean size is within the margin. Agreement between methods doesn't show that they're right.", "quantities": [{"quantity": "segregation energy, in eV: the guest's lowest form at the boundary less its lowest in the bulk, so negative where it's bound", "methods_and_checks": ["r²SCAN relaxations, from a learned potential's search, with the other methods as single points on those structures, scaled to their own lattices. They're at 0 K, with one guest in a small periodic cell. In our tests on 14 cases in metals, twice the area moved the lowest segregation energy by 0.04 eV on average (6% of the mean size, and at most 0.20 eV), and the change in the work of separation by 0.05 eV on average (5% of the mean size, and at most 0.39 eV). Harder searches on other potentials found a form over 0.05 eV lower, in the bulk or at the boundary, in none of 40 random cases, and on the faces in 1 of 40. This sort missed its lab check, of segregation energies in metals. Differences between guests' enthalpies in one metal were off by 0.43 eV, or 139% of their measured size. The median of three of our higher-energy boundaries stood for a polycrystal. Ours is the lowest site's energy at 0 K, while a measurement is made hot, and averages over many sites."], "members": [{"member": "Mo", "r²SCAN": -0.24, "PBEsol": -0.13, "RPBE": -0.19}, {"member": "W", "r²SCAN": -0.44, "PBEsol": -0.31, "RPBE": -0.33}], "agreement": {"margin": 0.05, "all methods": {"on_each_member's_sign": {"agree": 2, "disagree": 0}, "on_each_pair's_order": {"agree": 1, "disagree": 0}}, "PBEsol against r²SCAN": {"on_each_member's_sign": {"agree": 2, "disagree": 0}, "on_each_pair's_order": {"agree": 1, "disagree": 0}, "mean_difference": 0.12, "mean_absolute_difference_as_percent_of_the_mean_size": 35.3, "mean_absolute_difference_in_changes_between_members_as_percent_of_their_mean_size": 10.0}, "RPBE against r²SCAN": {"on_each_member's_sign": {"agree": 2, "disagree": 0}, "on_each_pair's_order": {"agree": 1, "disagree": 0}, "mean_difference": 0.08, "mean_absolute_difference_as_percent_of_the_mean_size": 23.5, "mean_absolute_difference_in_changes_between_members_as_percent_of_their_mean_size": 30.0}}}, {"quantity": "change in the ideal work of separation, in eV for each guest, when the boundary is parted into two free faces, with the guest in its lowest form on or just under either face", "methods_and_checks": ["r²SCAN relaxations, from a learned potential's search, with the other methods as single points on those structures, scaled to their own lattices. They're at 0 K, with one guest in a small periodic cell. In our tests on 14 cases in metals, twice the area moved the lowest segregation energy by 0.04 eV on average (6% of the mean size, and at most 0.20 eV), and the change in the work of separation by 0.05 eV on average (5% of the mean size, and at most 0.39 eV). Harder searches on other potentials found a form over 0.05 eV lower, in the bulk or at the boundary, in none of 40 random cases, and on the faces in 1 of 40. This sort passed its lab check, of the sign of a guest's effect on cohesion in metals. Most of those measurements are loose, and the size of the change is unchecked."], "members": [{"member": "Mo", "r²SCAN": -0.47, "PBEsol": -0.61, "RPBE": -0.42}, {"member": "W", "r²SCAN": -0.99, "PBEsol": -1.08, "RPBE": -0.91}], "agreement": {"margin": 0.05, "all methods": {"on_each_member's_sign": {"agree": 2, "disagree": 0}, "on_each_pair's_order": {"agree": 1, "disagree": 0}}, "PBEsol against r²SCAN": {"on_each_member's_sign": {"agree": 2, "disagree": 0}, "on_each_pair's_order": {"agree": 1, "disagree": 0}, "mean_difference": -0.115, "mean_absolute_difference_as_percent_of_the_mean_size": 15.8, "mean_absolute_difference_in_changes_between_members_as_percent_of_their_mean_size": 9.6}, "RPBE against r²SCAN": {"on_each_member's_sign": {"agree": 2, "disagree": 0}, "on_each_pair's_order": {"agree": 1, "disagree": 0}, "mean_difference": 0.065, "mean_absolute_difference_as_percent_of_the_mean_size": 8.9, "mean_absolute_difference_in_changes_between_members_as_percent_of_their_mean_size": 5.8}}}]}